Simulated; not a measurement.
{"material": "P6₃/mmc MoTe₂(0001) on I-42d CuGaS₂(101)", "family": "junctions of semiconductors and insulators", "design": {"substrate": "CuGaS2", "film": "MoTe2", "fit": 1}, "method": "One abrupt interface between two stoichiometric slabs in vacuum, at 0 K, with the film strained to the substrate. Indices are on the axes of each space group's standard setting. Each crystal was relaxed beforehand in r²SCAN+rVV10 in VASP. The learned potential PET-MAD ranked its faces and endings, and with D3 chose the arrangement, and but for magnetic metals and some other magnets set the film's thinning and inner displacements and each slab's far face, which DFT holds as they are. r²SCAN+rVV10 in our DFT code (PAW, 480 eV, dipole correction) relaxed up to 6 Å on each side of the interface, and the same atoms of each slab alone, for up to three pairs of endings. The values are those of the pair with the highest work of separation less the cost of its two cuts, which is the potential's less what the bare slabs gain in DFT. Band edges are those of the unstrained bulk crystals in HSE06, plus any spin–orbit shift from r²SCAN in VASP, lined up by the atoms' potentials in each slab's middle, and followed to the interface along any field there.", "check_against_measurements": {"summary": "The valence offsets were compared with published measurements on 103 pairs, whatever face was measured, and the conduction offsets on 40, many of them derived from measured gaps. They were 0.91 and 0.93 eV off (root mean square). Half of the valence offsets were within 0.38 eV, but 19 missed by over 1 eV, and the worst by 3.9 eV. Sorted afterwards, those with a face that is said to be made neutral by a partly filled plane, or with a warning of a field, did no better than predicting no change, and those with a gap of over 6 eV were about 1.2 eV off. The work and the dipole are unchecked. About a fifth of the library was added after this comparison: most of its magnets, ordered alloys and semimetals, every crystal of over 24 atoms, and those with Pr, Nd or a noble gas.", "properties": {"valence offset": {"bar": "missed, with a mean error in a change of 0.92 eV, against a bar of 0.35 and 1.76 for predicting no change", "least_change_taken_as_resolved": "0.95 eV"}, "conduction offset": {"bar": "missed, with a mean error in a change of 0.70 eV, against a bar of 0.35 and 1.42 for predicting no change", "least_change_taken_as_resolved": "0.95 eV"}}}, "known_limit": "Our DFT code often warns that a k-mesh, which is shifted off Γ, lacks the crystal's symmetry. For 107 bulk crystals with that warning, the HSE06 gaps were within 0.1 eV of VASP's. Its effect on the slabs is untested.", "warnings": ["Nothing tests how far the two crystals would react in time, or whether this interface could be grown. Other faces, endings or oxygen contents can give very different values."], "substrate": {"formula": "CuGaS2", "space_group": "I-42d", "lattice_lengths_A": [5.306, 5.306, 10.462], "face": "(101)", "cells_in_the_ending": 1, "outer_planes_before_relaxing": "Cu, S at 0.6 Å, Cu at 1.2 Å, S at 1.8 Å", "on_the_relaxed_bare_face": "each element's outermost atom lies at a depth of 0.0 Å for S, 0.5 Å for Cu and 2.0 Å for Ga", "hse06_gap_eV": 2.18, "r2scan_rvv10_gap_without_spin_orbit_coupling_eV": 1.28, "spin_orbit_coupling_included": true, "bare_ionisation_energy_eV": 5.91, "bare_electron_affinity_eV": 3.73}, "film": {"formula": "MoTe2", "space_group": "P6_3/mmc", "lattice_lengths_A": [3.546, 3.546, 14.239], "face": "(0001)", "cells_in_the_ending": 1, "outer_planes_before_relaxing": "Te, Mo at 1.8 Å", "on_the_relaxed_bare_face": "each element's outermost atom lies at a depth of 0.0 Å for Te and 1.8 Å for Mo", "note": "The lattice lengths are the unstrained crystal's, and the bare levels the strained film's.", "hse06_gap_eV": 1.21, "r2scan_rvv10_gap_without_spin_orbit_coupling_eV": 0.9, "spin_orbit_coupling_included": true, "bare_ionisation_energy_eV": 5.25, "bare_electron_affinity_eV": 4.04}, "fit": "8 cells of MoTe₂(0001) on 3 of CuGaS₂(101), with [1-100] along [11-1], in 93.4 Å² and 216 atoms; the film is strained by +4.9% and +2.2% in the plane and −2.1% along its normal", "values": {"valence_offset_eV": 0.11, "conduction_offset_eV": -0.87, "work_of_separation_J_per_m2": 0.3, "shortest_distance_across_A": 2.62, "interface_dipole_eV": -0.56, "alignment": "between types I and II, as the two valence edges are nearly level"}, "standard_errors": {}, "definitions": {"valence_offset_eV": "The film's valence edge less the substrate's.", "conduction_offset_eV": "The film's conduction edge less the substrate's.", "work_of_separation_J_per_m2": "The energy to part the interface into two relaxed slabs, with the film still strained.", "shortest_distance_across_A": "The shortest distance between an atom of the substrate and one of the film.", "interface_dipole_eV": "How far joining raises the film's levels against the substrate's, from where a common vacuum level puts them."}, "search": ["the learned potential PET-MAD, with D3's dispersion, relaxed 32 placings of 2 pairs of endings, and has a work of separation of 0.34 J/m² for this one", "CuGaS₂ ends, before relaxing and in one cell of its face, in Cu, S at 0.6 Å, Cu at 1.2 Å, S at 1.8 Å", "MoTe₂ ends, before relaxing and in one cell of its face, in Te, Mo at 1.8 Å"], "other_endings": ["in the same DFT with CuGaS₂ ending in S, Ga at 0.6 Å, S at 1.2 Å, Ga at 1.8 Å, which ranks 0.07 J/m² behind: valence offset +0.85 eV, conduction offset −0.12 eV, dipole +0.00 eV and work of separation 0.23 J/m², with a bare ionisation energy of 6.10 eV for CuGaS₂ and Te–S nearest across (its joined cell's furthest atom, of Ga, moved 0.67 Å)"], "bonding": "shortest distance across 2.62 Å (Te–Cu, the film's atom first); contacts within 1.17 times their covalent radii and 0.7 Å of both atoms' shortest: Te–Cu 3.2 per nm² at 2.62–2.72 Å", "structure": {"cell_A": [[-2.653, 5.865, 0.0], [-13.264, -5.865, 0.0], [0.0, 0.0, 64.0]], "symbols": "S Ga S Ga S Cu S Cu S Ga S Ga S Cu S Cu S Ga S Ga S Cu S Cu S Ga S Ga S Cu S Cu S Ga S Ga S Cu S Cu S Ga S Ga S Cu S Cu S Ga S Ga S Cu S Cu S Ga S Ga S Cu S Cu S Ga S Ga S Cu S Cu S Ga S Ga S Cu S Cu S Ga S Ga S Cu S Cu S Ga S Ga S Cu S Cu S Ga S Ga S Cu S Cu S Ga S Ga S Cu S Cu S Ga S Ga S Cu S Cu Te Mo Te Te Mo Te Te Mo Te Te Mo Te Te Mo Te Te Mo Te Te Mo Te Te Mo Te Te Mo Te Te Mo Te Te Mo Te Te Mo Te Te Mo Te Te Mo Te Te Mo Te Te Mo Te Te Mo Te Te Mo Te Te Mo Te Te Mo Te Te Mo Te Te Mo Te Te Mo Te Te Mo Te Te Mo Te Te Mo Te Te Mo Te Te Mo Te Te Mo Te Te Mo Te Te Mo Te Te Mo Te", "substrate_atoms": 120, "positions_from_the_learned_potential_A": [[-3.98, -0.83, 7.22], [-8.34, 0.77, 8.35], [-9.35, 2.74, 8.21], [-5.31, -1.47, 8.9], [-6.56, 0.37, 9.63], [-5.21, 2.17, 10.09], [-6.64, 3.87, 10.73], [-2.69, -0.22, 11.31], [-9.28, 1.57, 11.92], [-7.96, 3.33, 12.51], [-3.98, 5.1, 13.1], [-5.31, 1.0, 13.7], [-6.63, 2.77, 14.29], [-5.31, 4.53, 14.88], [-9.28, 0.43, 15.47], [-7.96, 2.2, 16.06], [-3.98, 3.96, 16.65], [-5.31, -0.13, 17.24], [-6.63, 1.63, 17.84], [-5.31, 3.4, 18.43], [-3.98, -0.7, 19.02], [-7.96, 1.07, 19.61], [-9.28, 2.83, 20.2], [-5.31, -1.27, 20.79], [-6.63, 0.5, 21.38], [-5.31, 2.27, 21.98], [-6.63, 4.03, 22.57], [-2.65, -0.07, 23.16], [-9.28, 1.7, 23.75], [-7.96, 3.47, 24.34], [-3.97, 5.22, 24.93], [-5.31, 1.14, 25.54], [-6.63, 2.91, 26.11], [-5.29, 4.66, 26.71], [-9.24, 0.57, 27.29], [-7.89, 2.32, 27.94], [-3.94, 4.14, 28.5], [-10.9, 0.26, 28.69], [-6.81, 1.64, 29.75], [-5.23, 3.11, 29.95], [-14.59, -0.83, 7.22], [-3.03, 0.77, 8.35], [-4.04, 2.74, 8.21], [-2.66, 4.39, 8.9], [-1.25, 0.37, 9.63], [-13.16, -3.69, 10.09], [-14.6, -1.99, 10.73], [-13.3, -0.22, 11.31], [-3.98, 1.57, 11.92], [-2.65, 3.33, 12.51], [-11.94, -0.77, 13.1], [-13.26, -4.87, 13.7], [-1.33, 2.77, 14.29], [-13.26, -1.33, 14.88], [-3.98, 0.43, 15.47], [-2.65, 2.2, 16.06], [-11.94, -1.9, 16.65], [-2.65, 5.73, 17.24], [-1.33, 1.63, 17.84], [-13.26, -2.47, 18.43], [-14.59, -0.7, 19.02], [-2.65, 1.07, 19.61], [-3.98, 2.83, 20.2], [-2.65, 4.6, 20.79], [-1.33, 0.5, 21.38], [-13.26, -3.6, 21.98], [-14.59, -1.83, 22.57], [-13.26, -0.07, 23.16], [-3.98, 1.7, 23.75], [-2.65, 3.47, 24.34], [-11.92, -0.64, 24.93], [-13.27, -4.75, 25.52], [-14.56, -2.95, 26.06], [-13.24, -1.22, 26.72], [-3.92, 0.59, 27.27], [-2.57, 2.37, 27.88], [-11.88, -1.76, 28.5], [-5.54, 0.21, 28.69], [-1.52, 1.77, 29.72], [-12.97, -2.95, 30.01], [-9.28, -0.83, 7.22], [-13.64, 0.77, 8.35], [-12.0, -3.13, 8.21], [-10.62, -1.47, 8.9], [-11.86, 0.37, 9.63], [-10.51, 2.17, 10.09], [-9.3, -1.99, 10.73], [-7.99, -0.22, 11.31], [-11.94, -4.3, 11.92], [-10.61, -2.53, 12.51], [-6.63, -0.77, 13.1], [-10.61, 1.0, 13.7], [-9.28, -3.1, 14.29], [-7.96, -1.33, 14.88], [-14.59, 0.43, 15.47], [-10.61, -3.67, 16.06], [-6.63, -1.9, 16.65], [-10.61, -0.13, 17.24], [-11.94, 1.63, 17.84], [-7.96, -2.47, 18.43], [-9.28, -0.7, 19.02], [-13.26, 1.07, 19.61], [-11.94, -3.03, 20.2], [-10.61, -1.27, 20.79], [-11.94, 0.5, 21.38], [-10.61, 2.27, 21.98], [-9.29, -1.83, 22.57], [-7.96, -0.07, 23.16], [-11.94, -4.16, 23.75], [-10.61, -2.4, 24.34], [-6.62, -0.63, 24.93], [-10.59, 1.11, 25.54], [-9.25, -2.96, 26.08], [-7.93, -1.22, 26.72], [-14.55, 0.57, 27.26], [-10.54, -3.53, 27.87], [-6.6, -1.77, 28.53], [-0.28, 0.29, 28.69], [-9.56, -4.19, 29.74], [-8.08, -2.62, 29.9], [-13.82, 0.5, 56.78], [-15.03, -1.22, 55.03], [-13.82, 0.5, 53.28], [-15.03, -1.26, 49.91], [-13.81, 0.46, 48.15], [-15.03, -1.26, 46.39], [-13.81, 0.47, 42.94], [-15.03, -1.25, 41.18], [-13.81, 0.47, 39.42], [-15.01, -1.3, 36.06], [-13.84, 0.4, 34.26], [-15.06, -1.32, 32.52], [-10.5, 1.97, 56.78], [-11.72, 0.24, 55.03], [-10.5, 1.96, 53.28], [-11.71, 0.21, 49.91], [-10.5, 1.93, 48.15], [-11.71, 0.2, 46.39], [-10.5, 1.94, 42.94], [-11.71, 0.22, 41.18], [-10.5, 1.94, 39.42], [-11.75, 0.14, 36.03], [-10.53, 1.88, 34.31], [-11.72, 0.14, 32.55], [-10.84, -1.7, 56.78], [-12.05, -3.42, 55.03], [-10.83, -1.7, 53.28], [-12.04, -3.46, 49.91], [-10.83, -1.74, 48.15], [-12.04, -3.46, 46.39], [-10.83, -1.73, 42.94], [-12.04, -3.45, 41.18], [-10.83, -1.73, 39.42], [-12.05, -3.51, 36.02], [-10.84, -1.79, 34.27], [-12.1, -3.48, 32.5], [-7.19, 3.43, 56.78], [-8.4, 1.71, 55.03], [-7.19, 3.43, 53.28], [-8.4, 1.68, 49.91], [-7.18, 3.39, 48.15], [-8.4, 1.67, 46.39], [-7.18, 3.4, 42.94], [-8.39, 1.68, 41.18], [-7.18, 3.4, 39.42], [-8.43, 1.63, 36.06], [-7.22, 3.36, 34.3], [-8.45, 1.64, 32.57], [-7.52, -0.23, 56.78], [-8.73, -1.96, 55.03], [-7.52, -0.24, 53.28], [-8.73, -1.99, 49.91], [-7.51, -0.27, 48.15], [-8.73, -1.99, 46.39], [-7.51, -0.26, 42.94], [-8.73, -1.98, 41.18], [-7.51, -0.26, 39.42], [-8.75, -2.03, 36.04], [-7.52, -0.3, 34.3], [-8.7, -2.02, 32.53], [-3.87, 4.9, 56.78], [-5.08, 3.18, 55.03], [-3.87, 4.9, 53.28], [-5.08, 3.14, 49.91], [-3.86, 4.86, 48.15], [-5.08, 3.14, 46.39], [-3.86, 4.87, 42.94], [-5.08, 3.15, 41.18], [-3.87, 4.87, 39.42], [-5.11, 3.09, 36.07], [-3.85, 4.81, 34.35], [-5.08, 3.11, 32.59], [-4.2, 1.23, 56.78], [-5.42, -0.49, 55.03], [-4.2, 1.23, 53.28], [-5.41, -0.52, 49.91], [-4.2, 1.19, 48.15], [-5.41, -0.53, 46.39], [-4.2, 1.2, 42.94], [-5.41, -0.52, 41.18], [-4.2, 1.2, 39.42], [-5.44, -0.58, 36.07], [-4.23, 1.13, 34.33], [-5.42, -0.57, 32.53], [-14.15, -3.17, 56.78], [-2.1, 0.98, 55.03], [-14.15, -3.17, 53.28], [-2.1, 0.94, 49.91], [-14.14, -3.21, 48.15], [-2.09, 0.94, 46.39], [-14.14, -3.19, 42.94], [-2.09, 0.95, 41.18], [-14.14, -3.2, 39.42], [-2.11, 0.9, 36.08], [-14.18, -3.24, 34.3], [-2.13, 0.85, 32.64]], "relaxed_positions_A": [[-3.98, -0.83, 7.22], [-8.34, 0.77, 8.35], [-9.35, 2.74, 8.21], [-5.31, -1.47, 8.9], [-6.56, 0.37, 9.63], [-5.21, 2.17, 10.09], [-6.64, 3.87, 10.73], [-2.69, -0.22, 11.31], [-9.28, 1.57, 11.92], [-7.96, 3.33, 12.51], [-3.98, 5.1, 13.1], [-5.31, 1.0, 13.7], [-6.63, 2.77, 14.29], [-5.31, 4.53, 14.88], [-9.28, 0.43, 15.47], [-7.96, 2.2, 16.06], [-3.98, 3.96, 16.65], [-5.31, -0.13, 17.24], [-6.63, 1.63, 17.84], [-5.31, 3.4, 18.43], [-3.98, -0.7, 19.02], [-7.96, 1.07, 19.61], [-9.28, 2.83, 20.2], [-5.31, -1.27, 20.79], [-6.63, 0.5, 21.38], [-5.31, 2.27, 21.98], [-6.63, 4.03, 22.57], [-2.65, -0.07, 23.16], [-9.28, 1.7, 23.75], [-7.96, 3.47, 24.34], [-3.97, 5.22, 24.93], [-5.31, 1.15, 25.53], [-6.64, 2.92, 26.12], [-5.3, 4.66, 26.71], [-9.24, 0.58, 27.28], [-7.88, 2.32, 27.95], [-3.95, 4.13, 28.51], [-10.89, 0.23, 28.68], [-6.8, 1.63, 29.76], [-5.2, 3.09, 29.99], [-14.59, -0.83, 7.22], [-3.03, 0.77, 8.35], [-4.04, 2.74, 8.21], [-2.66, 4.39, 8.9], [-1.25, 0.37, 9.63], [-13.16, -3.69, 10.09], [-14.6, -1.99, 10.73], [-13.3, -0.22, 11.31], [-3.98, 1.57, 11.92], [-2.65, 3.33, 12.51], [-11.94, -0.77, 13.1], [-13.26, -4.87, 13.7], [-1.33, 2.77, 14.29], [-13.26, -1.33, 14.88], [-3.98, 0.43, 15.47], [-2.65, 2.2, 16.06], [-11.94, -1.9, 16.65], [-2.65, 5.73, 17.24], [-1.33, 1.63, 17.84], [-13.26, -2.47, 18.43], [-14.59, -0.7, 19.02], [-2.65, 1.07, 19.61], [-3.98, 2.83, 20.2], [-2.65, 4.6, 20.79], [-1.33, 0.5, 21.38], [-13.26, -3.6, 21.98], [-14.59, -1.83, 22.57], [-13.26, -0.07, 23.16], [-3.98, 1.7, 23.75], [-2.65, 3.47, 24.34], [-11.93, -0.63, 24.94], [-13.26, -4.75, 25.52], [-14.56, -2.95, 26.07], [-13.24, -1.22, 26.72], [-3.91, 0.61, 27.26], [-2.56, 2.38, 27.88], [-11.89, -1.78, 28.51], [-5.54, 0.2, 28.66], [-1.52, 1.76, 29.73], [-12.94, -3.0, 30.03], [-9.28, -0.83, 7.22], [-13.64, 0.77, 8.35], [-12.0, -3.13, 8.21], [-10.62, -1.47, 8.9], [-11.86, 0.37, 9.63], [-10.51, 2.17, 10.09], [-9.3, -1.99, 10.73], [-7.99, -0.22, 11.31], [-11.94, -4.3, 11.92], [-10.61, -2.53, 12.51], [-6.63, -0.77, 13.1], [-10.61, 1.0, 13.7], [-9.28, -3.1, 14.29], [-7.96, -1.33, 14.88], [-14.59, 0.43, 15.47], [-10.61, -3.67, 16.06], [-6.63, -1.9, 16.65], [-10.61, -0.13, 17.24], [-11.94, 1.63, 17.84], [-7.96, -2.47, 18.43], [-9.28, -0.7, 19.02], [-13.26, 1.07, 19.61], [-11.94, -3.03, 20.2], [-10.61, -1.27, 20.79], [-11.94, 0.5, 21.38], [-10.61, 2.27, 21.98], [-9.29, -1.83, 22.57], [-7.96, -0.07, 23.16], [-11.94, -4.16, 23.75], [-10.61, -2.4, 24.34], [-6.62, -0.63, 24.94], [-10.6, 1.12, 25.53], [-9.26, -2.96, 26.08], [-7.94, -1.22, 26.72], [-14.55, 0.58, 27.26], [-10.53, -3.53, 27.88], [-6.62, -1.77, 28.54], [-0.26, 0.28, 28.69], [-9.54, -4.21, 29.75], [-8.1, -2.59, 29.95], [-13.85, 0.46, 56.83], [-15.06, -1.27, 55.07], [-13.85, 0.45, 53.32], [-15.06, -1.3, 49.95], [-13.84, 0.42, 48.19], [-15.06, -1.31, 46.44], [-13.84, 0.43, 42.99], [-15.06, -1.29, 41.23], [-13.84, 0.43, 39.47], [-15.02, -1.31, 36.09], [-13.86, 0.39, 34.28], [-15.08, -1.33, 32.54], [-10.53, 1.92, 56.83], [-11.75, 0.2, 55.07], [-10.53, 1.92, 53.32], [-11.74, 0.17, 49.95], [-10.53, 1.88, 48.19], [-11.74, 0.16, 46.44], [-10.53, 1.89, 42.99], [-11.74, 0.17, 41.23], [-10.53, 1.89, 39.47], [-11.76, 0.12, 36.04], [-10.55, 1.87, 34.33], [-11.73, 0.12, 32.58], [-10.87, -1.74, 56.83], [-12.08, -3.47, 55.07], [-10.86, -1.75, 53.32], [-12.07, -3.5, 49.95], [-10.86, -1.78, 48.19], [-12.07, -3.5, 46.44], [-10.86, -1.77, 42.99], [-12.07, -3.49, 41.23], [-10.86, -1.77, 39.47], [-12.06, -3.53, 36.03], [-10.84, -1.81, 34.29], [-12.12, -3.49, 32.52], [-7.22, 3.39, 56.83], [-8.43, 1.67, 55.07], [-7.22, 3.39, 53.32], [-8.43, 1.63, 49.95], [-7.21, 3.35, 48.19], [-8.42, 1.63, 46.44], [-7.21, 3.36, 42.99], [-8.42, 1.64, 41.23], [-7.21, 3.36, 39.47], [-8.44, 1.62, 36.06], [-7.23, 3.35, 34.31], [-8.48, 1.63, 32.58], [-7.55, -0.28, 56.83], [-8.76, -2.0, 55.07], [-7.55, -0.28, 53.32], [-8.76, -2.03, 49.95], [-7.54, -0.32, 48.19], [-8.76, -2.04, 46.44], [-7.54, -0.31, 42.99], [-8.76, -2.03, 41.23], [-7.54, -0.31, 39.47], [-8.76, -2.03, 36.06], [-7.53, -0.31, 34.31], [-8.7, -2.03, 32.54], [-3.9, 4.86, 56.83], [-5.11, 3.13, 55.07], [-3.9, 4.85, 53.32], [-5.11, 3.1, 49.95], [-3.89, 4.81, 48.19], [-5.11, 3.09, 46.44], [-3.89, 4.83, 42.99], [-5.11, 3.1, 41.23], [-3.9, 4.82, 39.47], [-5.13, 3.07, 36.09], [-3.86, 4.78, 34.38], [-5.08, 3.1, 32.61], [-4.23, 1.19, 56.83], [-5.45, -0.53, 55.07], [-4.23, 1.19, 53.32], [-5.44, -0.57, 49.95], [-4.23, 1.15, 48.19], [-5.44, -0.57, 46.44], [-4.23, 1.16, 42.99], [-5.44, -0.56, 41.23], [-4.23, 1.16, 39.47], [-5.46, -0.6, 36.09], [-4.25, 1.11, 34.35], [-5.43, -0.58, 32.55], [-14.18, -3.21, 56.83], [-2.13, 0.93, 55.07], [-14.18, -3.21, 53.32], [-2.12, 0.9, 49.95], [-14.17, -3.25, 48.19], [-2.12, 0.89, 46.44], [-14.17, -3.24, 42.99], [-2.12, 0.91, 41.23], [-14.17, -3.24, 39.47], [-2.12, 0.89, 36.09], [-14.19, -3.25, 34.32], [-2.14, 0.82, 32.67]], "largest_force_eV_per_A": 0.022}, "run_times": ["structure search with the learned potential PET-MAD and D3 (216 atoms): 281 s on 16 vCPUs (Intel Xeon).", "r²SCAN+rVV10 potentials and edges of a bulk crystal in our DFT code, 2 runs (6 to 8 atoms): 4 to 7 s each on 16 vCPUs (AMD EPYC).", "HSE06 band edges of a bulk crystal in our DFT code, 2 runs (6 to 8 atoms): 11 to 31 s each on 16 vCPUs (AMD EPYC, Intel Xeon).", "r²SCAN+rVV10 relaxation of a slab in our DFT code, 2 runs (216 atoms): 712 to 1,042 s each on 60 vCPUs (AMD EPYC, Intel Xeon).", "r²SCAN+rVV10 single point of a slab in our DFT code, 2 runs (216 atoms): 336 to 388 s each on 60 vCPUs (Intel Xeon).", "r²SCAN+rVV10 relaxation of a slab in our DFT code, 3 runs (96 to 120 atoms): 105 to 279 s each on 16 vCPUs (AMD EPYC).", "r²SCAN+rVV10 single point of a slab in our DFT code, 3 runs (96 to 120 atoms): 81 to 130 s each on 16 vCPUs (AMD EPYC)."]}